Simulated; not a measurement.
{"film": "amorphous Ga–Zn oxide (Ga:Zn = 1:1)", "defect": "one added O", "series": "Added O atoms in amorphous Ga–Zn oxide (Ga:Zn = 1:1), from site to site", "method": "Plane-wave PAW DFT in our DFT code, at the one k-point (¼, ¼, ¼) and at the film's own fixed lattice. r²SCAN found the structures, with the middle of a smooth cutoff at 330 eV in the searches and then at 540 eV. HSE06, DD-PBE0 and HISS are single points at those structures, at 510 eV. DD-PBE0 has 1/ε∞ = 0.306 of exact exchange, by the film's calculated ε∞, and HISS is a double range-separated hybrid. An even number of electrons was relaxed without spin, and then tested for a lower magnetic state in r²SCAN, but in the hybrids only at a peroxide's saddles with a narrow gap. \"HSE06, relaxed\" is no single point, but has each structure converged again in HSE06. At each charge DFT relaxed starting structures about the site. Where a first round of those gave a form of the wanted sort, with an even number of electrons, a learned potential proposed more. The lowest form of that sort was taken, which needn't be the lowest in the cell. Where hops were searched, it then settled, step by step, into any lower minimum that it reaches with its charge kept, either over less than 0.2 eV or, if that minimum is no hop away, by a way no higher than its lowest hop. The film wasn't annealed about it. At −2 the added O is an oxide ion like the rest, and is taken to be the one that is left over when all O are matched to the perfect film's sites by the least movement. At 0 two O are bonded, as a peroxide. The first starts lay within about 3.5 Å of the chosen O, and were followed wherever they relaxed to. The charge −1, which has one hole within 4.2 Å of the added O, was searched from their forms. A single hole counts as trapped if two atoms have at least 0.45 of its spin in r²SCAN, by Hirshfeld's moments. r²SCAN tends to spread a hole, and to distort the film too little about it. It may find none where a hybrid would, and the hybrids' single points may bind one too weakly. That, or a missed form, would make the correlation energy U too low. So a hole was also relaxed in HSE06 directly, with the metals pushed back from one O near the defect, and the spin set there. It began from r²SCAN's lowest minimum, or from the form with no hole, and r²SCAN's starts may include its result. In \"HSE06, relaxed\", levels and comparisons between sites take the lower of the two forms, unless that hole went over 4.2 Å away. Where it's over 0.1 eV the lower, those comparisons leave out the other methods' values that involve this charge, as a film's means always do. They leave out those values in every method where HSE06's hole didn't stay at the defect, and r²SCAN's lies over 0.2 eV above one that spread or went elsewhere. A hop moves the defect by over 1.5 Å, or changes which anions are bonded to each other. It keeps its charge all the way, and in r²SCAN has a barrier back of at least 0.15 eV. Ways on which the charge leaves for a band weren't aimed at, and don't count. An oxide ion often moves by pushing on the next, so any O within 3 Å of it may make that move. But where the spare's own place moves no more than 1.5 Å, it's called a rearrangement, and isn't ranked among the ion's hops. A peroxide's paths were searched without spin, so a lower one on which its two holes part would be missed. A hop's barrier is r²SCAN's highest saddle over the start, with no zero-point energy or correction for images. Where it has several, those within 0.1 eV of that one were tested too, and some lower ones, as where its prefactor is large. So was every saddle at which a peroxide's bond is over 1.6 Å long, or shared with a third O, as the hybrids raise those. Its rate adds the waiting time over any of them that lengthens the wait by a quarter or more in some method. An untested one may still be the slowest. A rate is along that one way, and counts no time in any minimum but the start. A hop's end may fall further. A single hop may be undone, so these aren't the activation energies of diffusion. Climbing-image nudged elastic bands (NEBs) ran towards the likeliest neighbouring minima. A saddle was sought at each hump, and any that converged was relaxed down both sides, until saddles, or NEBs with no hump, joined the two ends, or a few rounds had run. The lowest hops found are given, with each sort of end in turn. Rates are from harmonic transition-state theory with quantum modes and no thermal expansion, times Skodje and Truhlar's tunnelling factor for a parabolic barrier. A prefactor is one saddle's rate divided by exp(−barrier/kT), so it includes the zero-point energy, which the barrier leaves out. Every method's rate has r²SCAN's prefactor, in which any other mode within 15 cm⁻¹ of zero counts as 15. The modes are the whole cell's, at the lower cutoff. Structures and charges are r²SCAN's. A way that was still unjoined after a few rounds of NEBs was dropped, unless those put it under every joined hop, in which case more were run. In, Ga and Zn count as bonded to O, F or N within 2.65, 2.35 and 2.5 Å, and to Cl within 0.35 more. Two anions are bonded within 2.1 Å, or 2.3 with Cl. A metal's count of O leaves out an added O₂. Its bond to O is broken or made if it passes that length by 0.15 Å on both sides.", "film's_making": "The film is modelled by 8 cubic, periodic and stoichiometric cells of 162 atoms, with no surface and no hydrogen of their own. A learned potential cooled each from a melt, at 10 K/ps from 1,900 to 700 K, at no pressure. r²SCAN relaxed the cells to zero pressure, though a cube keeps a shear stress of about 1 GPa, and aged them: it put a vacancy (neutral, and +2) or a proton at each O, or a hydride beside each metal atom, relaxed, undid that and relaxed again, and kept any form that was over 0.04 eV lower with no O–O or metal–metal bond. A wider search can still find lower ones. A sputtered or ALD film isn't made so, and its structure may differ.", "known_errors": "At 14 sites of seven such defects in two compositions, r²SCAN's search was repeated with about twice the starts and paths. Two, of F and Cl in an O's place, found lower starts and hadn't ended. Of the others' 14 lowest barriers, eight stayed within 0.05 eV, and six fell, by 3 to 23%, so a lower hop is often missed. Converged again in cells four times as large, in r²SCAN at the lower cutoff, 13 barriers moved by 0.06 eV (root mean square; 4% of their mean), and one of them by about 20%. Another, which moves 26 atoms, didn't converge there. At the same structures, 94 r²SCAN barriers, none of them O₂'s, differed in VASP by 0.05 eV (root mean square; 4% of their mean), and the oxide ion's by 9%. Against the RPA at the same structures, 131 barriers of F, Cl, N₂ and the oxide ion differed by 8% in r²SCAN, 4% in HSE06, 5% in DD-PBE0 and 14% in HISS (root mean squares, over their mean of 1.3 eV). But 31 of a peroxide were on average 5% under the RPA's in r²SCAN, and 28% over it in HSE06, 33% in DD-PBE0 and 55% in HISS. These defects' prefactors weren't tested, and nor was the harmonic approximation.", "lab_check": "We know of no measured barrier or rate that is surely this defect's, so these values are unchecked.", "cell": {"atoms": "Ga36 Zn36 O90", "side_Å": 12.65, "film's_density_g/cm³": 5.17}, "site": "cell 8, site 98, an O that was chosen at random, apart from its cell's others, though its defect then led to a lower form of the cell", "charges": [{"charge": "−2", "start": {"it_is": "an oxide ion", "its_anions": [{"atom": "O", "its_metals_(and_how_many_O_each_has)": "Ga at 1.85 Å (5 O), Ga at 2.00 Å (5 O), Ga at 2.04 Å (5 O)", "Bader_charge_e": -1.33}]}, "other_charges'_lowest_forms,_with_electrons_at_the_conduction_edge": {"0": {"away_Å": 6.3, "over_this_start,_with_that_move_but_no_barrier_eV": {"r²SCAN": 2.24, "HSE06": 2.65, "DD-PBE0": 3.66, "HISS": 3.27, "HSE06, relaxed": 2.67}}, "−1": {"away_Å": 0.4, "over_this_start,_with_that_move_but_no_barrier_eV": {"r²SCAN": 1.46, "HSE06": 1.87, "DD-PBE0": 2.42, "HISS": 2.34, "HSE06, relaxed": 1.88}}}, "search": "47 relaxations at neighbouring places, 38 NEBs and 42 saddles, some of which may be the same", "hops": [{"hop": "the spare oxide ion moves on", "the_spare's_place_moves,_whichever_O_takes_it,_by_Å": 7.36, "saddles_on_the_way": 4, "film's_change": {"furthest_move": "O by 2.67 Å", "move_over_0.5_Å": "4 O and 2 Zn", "bonds_broken": "3 Ga–O and 3 Zn–O", "bonds_made": "3 Ga–O and 4 Zn–O"}, "saddle": {"its_unstable_mode_moves_most": "Zn", "moving_O's_metals": "Ga at 1.92 Å (5 O), Zn at 1.96 Å (4 O), Zn at 1.99 Å (5 O), Zn at 2.28 Å (5 O)", "atoms_within_3.5_Å_of_the_moving_O_xyz": "O 0.00 0.00 0.00; Ga 1.63 -0.49 0.87; Zn -0.33 1.91 -0.30; Zn -1.21 -1.48 -0.55; Zn 1.33 0.18 -1.84; O 2.45 -1.02 -0.74; O 1.13 2.06 -1.53; O 1.08 0.23 2.58; O -1.47 -2.20 1.40; O -2.92 -0.46 -0.68; O 0.02 -3.10 -0.64; Ga 0.07 1.72 2.67; O -1.93 2.19 -1.36; O 0.29 2.95 1.31; O -1.71 1.04 2.56; Ga -1.85 -0.81 2.56; O 0.41 -1.20 -3.05; O 1.91 -2.25 1.56", "imaginary_wavenumber_cm⁻¹": 61}, "end": {"it_is": "an oxide ion", "its_anions": [{"atom": "O", "its_metals_(and_how_many_O_each_has)": "Zn at 1.93 Å (4 O), Ga at 1.97 Å (5 O), Zn at 2.02 Å (4 O), Zn at 2.02 Å (5 O)", "Bader_charge_e": -1.29}]}, "end_over_the_start_eV": {"r²SCAN": 0.59, "HSE06": 0.55, "DD-PBE0": 0.5, "HISS": 0.41, "HSE06, relaxed": 0.55}, "barrier_eV": {"r²SCAN": 0.75, "HSE06": 0.74, "DD-PBE0": 0.7, "HISS": 0.64, "HSE06, relaxed": 0.74}, "barrier's_range_across_methods": {"eV": 0.12, "percent_of_their_mean": 16}, "zero-point_change_eV": 0.02, "other_saddles_that_slow_it": [{"over_r²SCAN's_highest_eV": {"r²SCAN": 0.0, "HSE06": 0.02, "DD-PBE0": 0.04, "HISS": 0.06}, "imaginary_wavenumber_cm⁻¹": 48, "zero-point_change_eV": 0.0, "prefactor_THz": {"100 °C": 9.9, "250 °C": 11.0, "400 °C": 12.0}}, {"over_r²SCAN's_highest_eV": {"r²SCAN": -0.09, "HSE06": -0.06, "DD-PBE0": -0.03, "HISS": 0.0}, "imaginary_wavenumber_cm⁻¹": 51, "zero-point_change_eV": -0.01, "prefactor_THz": {"100 °C": 18.0, "250 °C": 20.0, "400 °C": 21.0}}, {"over_r²SCAN's_highest_eV": {"r²SCAN": -0.16, "HSE06": -0.15, "DD-PBE0": -0.12, "HISS": -0.08}, "imaginary_wavenumber_cm⁻¹": 70, "zero-point_change_eV": -0.01, "prefactor_THz": {"100 °C": 8.3, "250 °C": 8.7, "400 °C": 8.9}}], "rates": {"100 °C": {"prefactor_THz": 13.0, "log10_of_the_rate_per_second": {"r²SCAN": 2.6, "HSE06": 2.5, "DD-PBE0": 2.9, "HISS": 3.6, "HSE06, relaxed": 2.5}, "range_in_decades": 1.0}, "250 °C": {"prefactor_THz": 17.0, "log10_of_the_rate_per_second": {"r²SCAN": 5.6, "HSE06": 5.5, "DD-PBE0": 5.8, "HISS": 6.2, "HSE06, relaxed": 5.5}, "range_in_decades": 0.7}, "400 °C": {"prefactor_THz": 18.0, "log10_of_the_rate_per_second": {"r²SCAN": 7.2, "HSE06": 7.1, "DD-PBE0": 7.3, "HISS": 7.7, "HSE06, relaxed": 7.1}, "range_in_decades": 0.6}}, "notes": ["Its rates count the other saddles given too, while the barrier and the prefactor beside them are those of r²SCAN's highest alone. A height over it is from single points at both saddles, as the search left them, with spin tested only at a narrow gap. Relaxed HSE06 takes HSE06's."]}, {"hop": "the spare oxide ion moves on", "the_spare's_place_moves,_whichever_O_takes_it,_by_Å": 5.48, "saddles_on_the_way": 2, "film's_change": {"furthest_move": "O by 3.07 Å", "move_over_0.5_Å": "4 O and 1 Zn", "bonds_broken": "3 Ga–O and 3 Zn–O", "bonds_made": "1 Ga–O and 5 Zn–O"}, "saddle": {"its_unstable_mode_moves_most": "O", "moving_O's_metals": "Ga at 1.90 Å (5 O), Zn at 1.92 Å (4 O), Zn at 2.00 Å (4 O)", "atoms_within_3.5_Å_of_the_moving_O_xyz": "O 0.00 0.00 0.00; Ga -0.55 0.08 -1.82; Zn 0.24 1.16 1.52; Zn 1.88 -0.59 -0.35; O 0.85 -1.30 -1.93; Zn -0.03 -2.55 -0.48; O -0.77 2.06 -1.67; O -2.42 -0.14 -1.44; O 2.11 -1.18 1.50; O -0.63 -0.06 2.82; O 1.64 2.30 0.85; Zn 0.99 2.69 -1.05; Zn -2.51 1.65 -0.59; O -0.50 -2.86 1.47; Zn -1.89 -1.58 2.44", "imaginary_wavenumber_cm⁻¹": 57}, "end": {"it_is": "an oxide ion", "its_anions": [{"atom": "O", "its_metals_(and_how_many_O_each_has)": "Ga at 1.94 Å (5 O), Zn at 1.97 Å (4 O), Zn at 2.02 Å (5 O)", "Bader_charge_e": -1.32}]}, "end_over_the_start_eV": {"r²SCAN": 0.61, "HSE06": 0.68, "DD-PBE0": 0.72, "HISS": 0.8, "HSE06, relaxed": 0.68}, "barrier_eV": {"r²SCAN": 0.89, "HSE06": 0.96, "DD-PBE0": 1.02, "HISS": 1.12, "HSE06, relaxed": 0.97}, "barrier's_range_across_methods": {"eV": 0.23, "percent_of_their_mean": 23}, "zero-point_change_eV": -0.05, "rates": {"100 °C": {"prefactor_THz": 8.6, "log10_of_the_rate_per_second": {"r²SCAN": 0.9, "HSE06": -0.1, "DD-PBE0": -0.8, "HISS": -2.2, "HSE06, relaxed": -0.1}, "range_in_decades": 3.1}, "250 °C": {"prefactor_THz": 7.1, "log10_of_the_rate_per_second": {"r²SCAN": 4.3, "HSE06": 3.6, "DD-PBE0": 3.0, "HISS": 2.0, "HSE06, relaxed": 3.5}, "range_in_decades": 2.2}, "400 °C": {"prefactor_THz": 6.5, "log10_of_the_rate_per_second": {"r²SCAN": 6.1, "HSE06": 5.6, "DD-PBE0": 5.2, "HISS": 4.4, "HSE06, relaxed": 5.6}, "range_in_decades": 1.7}}}], "barriers_of_the_other_hops_that_were_found,_in_r²SCAN_at_the_lower_cutoff_eV": [0.96, 0.97, 1.13, 1.49, 1.53, 1.54, 1.88, 1.9, 2.08, 2.4], "notes": ["While its hops were searched, it settled 0.56 eV under the first search's lowest form, in r²SCAN, and they start from there."]}, {"charge": "0", "start": {"it_is": "a peroxide ion", "bonds": ["O–O at 1.479 Å"], "its_anions": [{"atom": "O", "its_metals_(and_how_many_O_each_has)": "Ga at 1.89 Å (4 O), Zn at 2.00 Å (4 O), Zn at 2.43 Å (5 O)", "Bader_charge_e": -0.74}, {"atom": "O", "its_metals_(and_how_many_O_each_has)": "Zn at 1.97 Å (5 O), Zn at 1.97 Å (4 O)", "Bader_charge_e": -0.67}]}, "other_charges'_lowest_forms,_with_electrons_at_the_conduction_edge": {"−1": {"away_Å": 6.0, "over_this_start,_with_that_move_but_no_barrier_eV": {"r²SCAN": -0.78, "HSE06": -0.77, "DD-PBE0": -1.24, "HISS": -0.93, "HSE06, relaxed": -0.79}}, "−2": {"away_Å": 6.3, "over_this_start,_with_that_move_but_no_barrier_eV": {"r²SCAN": -2.24, "HSE06": -2.65, "DD-PBE0": -3.66, "HISS": -3.27, "HSE06, relaxed": -2.67}}}, "search": "36 relaxations at neighbouring places, 12 NEBs and 13 saddles, some of which may be the same", "hops": [{"hop": "the O–O bond passes to another pair of O", "saddles_on_the_way": 2, "film's_change": {"furthest_move": "O by 2.06 Å", "move_over_0.5_Å": "3 O", "bonds_broken": "1 Zn–O", "bonds_made": "1 Ga–O and 1 Zn–O"}, "saddle": {"its_unstable_mode_moves_most": "O", "bonds": ["O–O at 1.933 Å", "O–O at 1.913 Å"], "its_anions": [{"atom": "O", "its_metals_(and_how_many_O_each_has)": "Ga at 1.89 Å (5 O), Zn at 1.91 Å (4 O), Zn at 2.06 Å (5 O)", "Bader_charge_e": -1.04}, {"atom": "O", "its_metals_(and_how_many_O_each_has)": "Ga at 1.86 Å (4 O), Zn at 2.00 Å (4 O), Zn at 2.04 Å (4 O)", "Bader_charge_e": -1.07}, {"atom": "O", "its_metals_(and_how_many_O_each_has)": "Zn at 1.91 Å (4 O), Ga at 2.03 Å (5 O)", "Bader_charge_e": -0.64}], "moving_O's_metals": "Zn at 1.91 Å (4 O), Ga at 2.03 Å (5 O)", "atoms_within_3.5_Å_of_the_moving_O_xyz": "O 0.00 0.00 0.00; Zn -0.08 1.02 1.61; O -1.07 1.19 -1.05; O 1.26 -1.32 0.64; Ga 1.29 -0.99 -1.22; O -0.20 -1.50 -2.20; O 2.03 0.67 -1.65; Zn -2.69 0.03 -0.63; Zn -1.01 0.23 -2.81; O 1.17 2.57 1.13; O -2.75 -1.11 0.92; Zn 1.79 2.44 -0.83; Zn 0.30 -2.87 1.23; O 1.31 0.58 2.89; O -1.58 0.97 2.76; Zn 2.56 -0.80 2.16; Ga -1.27 3.04 -1.09", "imaginary_wavenumber_cm⁻¹": 300}, "end": {"it_is": "a peroxide ion", "bonds": ["O–O at 1.529 Å"], "its_anions": [{"atom": "O", "its_metals_(and_how_many_O_each_has)": "Zn at 1.97 Å (4 O), Ga at 1.97 Å (5 O), Zn at 2.48 Å (5 O)", "Bader_charge_e": -0.7}, {"atom": "O", "its_metals_(and_how_many_O_each_has)": "Zn at 1.98 Å (5 O), Ga at 2.05 Å (5 O), Zn at 2.08 Å (5 O)", "Bader_charge_e": -0.75}]}, "end_over_the_start_eV": {"r²SCAN": 0.53, "HSE06": 0.59, "DD-PBE0": 0.6, "HISS": 0.67, "HSE06, relaxed": 0.58}, "barrier_eV": {"r²SCAN": 1.08, "HSE06": 1.48, "DD-PBE0": 1.59, "HISS": 1.78, "HSE06, relaxed": 1.47}, "barrier's_range_across_methods": {"eV": 0.69, "percent_of_their_mean": 47}, "zero-point_change_eV": -0.03, "rates": {"100 °C": {"prefactor_THz": 5.7, "log10_of_the_rate_per_second": {"r²SCAN": -1.9, "HSE06": -7.2, "DD-PBE0": -8.7, "HISS": -11.2, "HSE06, relaxed": -7.1}, "range_in_decades": 9.3}, "250 °C": {"prefactor_THz": 4.9, "log10_of_the_rate_per_second": {"r²SCAN": 2.2, "HSE06": -1.5, "DD-PBE0": -2.6, "HISS": -4.4, "HSE06, relaxed": -1.5}, "range_in_decades": 6.7}, "400 °C": {"prefactor_THz": 4.6, "log10_of_the_rate_per_second": {"r²SCAN": 4.5, "HSE06": 1.6, "DD-PBE0": 0.8, "HISS": -0.6, "HSE06, relaxed": 1.6}, "range_in_decades": 5.2}}}], "barriers_of_the_other_hops_that_were_found,_in_r²SCAN_at_the_lower_cutoff_eV": [1.1, 1.21, 1.42, 1.56, 2.21], "notes": ["In r²SCAN, HSE06, DD-PBE0, HISS and relaxed HSE06, another charge's lowest form lies under the top of every hop that was found, so it may sooner change its charge in a film that has free electrons. Doing so in place may take more."]}], "note_on_the_runs": "A run of rough relaxations has up to four, with the time of all and the steps of the longest.", "run_times": ["rough r²SCAN relaxations of a search, in our DFT code, 55 runs (163 atoms): 221 to 1,644 s each on 4 vCPUs (AMD EPYC, AMD EPYC 9755, Intel Xeon).", "rough r²SCAN bands, with their saddles and descents, in our DFT code, 106 runs (163 atoms): 174 to 4,931 s each on 4 vCPUs (AMD EPYC, AMD EPYC 9755, Intel Xeon).", "r²SCAN saddle search and single point, in our DFT code, 3 runs (163 atoms): 237 to 664 s each on 8 vCPUs (AMD EPYC, AMD EPYC 9755, Intel Xeon).", "single points in HSE06, DD-PBE0, HISS, with the search for lower states, in our DFT code, 6 runs (163 atoms): 38 to 54 s each on one H100.", "HSE06 saddle search and single point, in our DFT code, 3 runs (163 atoms): 25 to 29 s each on one H100.", "r²SCAN relaxation and single point, in our DFT code, 3 runs (163 atoms): 149 to 250 s each on 8 vCPUs (AMD EPYC, AMD EPYC 9755).", "HSE06 relaxation and single point, in our DFT code, 3 runs (163 atoms): 20 to 22 s each on one H100.", "the whole cell's rough r²SCAN force constants, by finite differences, in our DFT code, 8 runs (163 atoms): 143 to 191 s each on one H100.", "single points in r²SCAN, HSE06, DD-PBE0, HISS, with the search for lower states, in our DFT code, 4 runs (163 atoms): 37 to 42 s each on one H100."]}